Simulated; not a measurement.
{"material": "Fm-3m NaI(110) on F-43m GaP(110)", "family": "junctions of semiconductors and insulators", "design": {"substrate": "GaP", "film": "NaI", "fit": 1}, "method": "One abrupt interface between two stoichiometric slabs in vacuum, at 0 K, with the film strained to the substrate. Indices are on the axes of each space group's standard setting. Each crystal was relaxed beforehand in r²SCAN+rVV10 in VASP. The learned potential PET-MAD ranked its faces and endings, and with D3 chose the arrangement, and but for magnetic metals and some other magnets set the film's thinning and inner displacements and each slab's far face, which DFT holds as they are. r²SCAN+rVV10 in our DFT code (PAW, 480 eV, dipole correction) relaxed up to 6 Å on each side of the interface, and the same atoms of each slab alone, for up to three pairs of endings. The values are those of the pair with the highest work of separation less the cost of its two cuts, which is the potential's less what the bare slabs gain in DFT. Band edges are those of the unstrained bulk crystals in HSE06, plus any spin–orbit shift from r²SCAN in VASP, lined up by the atoms' potentials in each slab's middle, and followed to the interface along any field there.", "check_against_measurements": {"summary": "The valence offsets were compared with published measurements on 103 pairs, whatever face was measured, and the conduction offsets on 40, many of them derived from measured gaps. They were 0.91 and 0.93 eV off (root mean square). Half of the valence offsets were within 0.38 eV, but 19 missed by over 1 eV, and the worst by 3.9 eV. Sorted afterwards, those with a face that is said to be made neutral by a partly filled plane, or with a warning of a field, did no better than predicting no change, and those with a gap of over 6 eV were about 1.2 eV off. The work and the dipole are unchecked. About a fifth of the library was added after this comparison: most of its magnets, ordered alloys and semimetals, every crystal of over 24 atoms, and those with Pr, Nd or a noble gas.", "properties": {"valence offset": {"bar": "missed, with a mean error in a change of 0.92 eV, against a bar of 0.35 and 1.76 for predicting no change", "least_change_taken_as_resolved": "0.95 eV"}, "conduction offset": {"bar": "missed, with a mean error in a change of 0.70 eV, against a bar of 0.35 and 1.42 for predicting no change", "least_change_taken_as_resolved": "0.95 eV"}}}, "known_limit": "Our DFT code often warns that a k-mesh, which is shifted off Γ, lacks the crystal's symmetry. For 107 bulk crystals with that warning, the HSE06 gaps were within 0.1 eV of VASP's. Its effect on the slabs is untested.", "warnings": ["Nothing tests how far the two crystals would react in time, or whether this interface could be grown. Other faces, endings or oxygen contents can give very different values."], "substrate": {"formula": "GaP", "space_group": "F-43m", "lattice_lengths_A": [5.434, 5.434, 5.434], "face": "(110)", "cells_in_the_ending": 1, "outer_planes_before_relaxing": "GaP, GaP at 1.9 Å", "on_the_relaxed_bare_face": "each element's outermost atom lies at a depth of 0.0 Å for P and 0.6 Å for Ga", "hse06_gap_eV": 2.21, "r2scan_rvv10_gap_without_spin_orbit_coupling_eV": 1.79, "spin_orbit_coupling_included": true, "bare_ionisation_energy_eV": 5.75, "bare_electron_affinity_eV": 3.54}, "film": {"formula": "NaI", "space_group": "Fm-3m", "lattice_lengths_A": [6.381, 6.381, 6.381], "face": "(110)", "cells_in_the_ending": 1, "outer_planes_before_relaxing": "NaI, NaI at 2.3 Å", "on_the_relaxed_bare_face": "each element's outermost atom lies at a depth of 0.0 Å for I and 0.3 Å for Na", "note": "The lattice lengths are the unstrained crystal's, and the bare levels the strained film's.", "hse06_gap_eV": 4.47, "r2scan_rvv10_gap_without_spin_orbit_coupling_eV": 4.49, "spin_orbit_coupling_included": true, "bare_ionisation_energy_eV": 6.18, "bare_electron_affinity_eV": 1.72}, "fit": "3 cells of NaI(110) on 4 of GaP(110), with [1-1-2] along [1-10], in 83.5 Å² and 128 atoms; the film is strained by −1.7% and −1.7% in the plane and +1.4% along its normal", "values": {"valence_offset_eV": -0.83, "conduction_offset_eV": 1.43, "work_of_separation_J_per_m2": 0.25, "shortest_distance_across_A": 2.77, "interface_dipole_eV": -0.4, "alignment": "straddling (type I), with the lower conduction edge in GaP and the higher valence edge in GaP"}, "standard_errors": {}, "definitions": {"valence_offset_eV": "The film's valence edge less the substrate's.", "conduction_offset_eV": "The film's conduction edge less the substrate's.", "work_of_separation_J_per_m2": "The energy to part the interface into two relaxed slabs, with the film still strained.", "shortest_distance_across_A": "The shortest distance between an atom of the substrate and one of the film.", "interface_dipole_eV": "How far joining raises the film's levels against the substrate's, from where a common vacuum level puts them."}, "search": ["the learned potential PET-MAD, with D3's dispersion, relaxed 32 placings, and has a work of separation of 0.26 J/m² for this one", "GaP ends, before relaxing and in one cell of its face, in GaP, GaP at 1.9 Å", "NaI ends, before relaxing and in one cell of its face, in NaI, NaI at 2.3 Å"], "other_endings": [], "bonding": "shortest distance across 2.77 Å (I–Ga, the film's atom first); contacts within 1.17 times their covalent radii and 0.7 Å of both atoms' shortest: I–Ga 1.2 per nm² at 2.77 Å, Na–P 3.6 per nm² at 3.05–3.12 Å", "structure": {"cell_A": [[7.685, 0.0, 0.0], [0.0, 10.869, 0.0], [0.0, 0.0, 50.4]], "symbols": "Ga P Ga P Ga P Ga P Ga P Ga P Ga P Ga P Ga P Ga P Ga P Ga P Ga P Ga P Ga P Ga P Ga P Ga P Ga P Ga P Ga P Ga P Ga P Ga P Ga P Ga P Ga P Ga P Ga P Ga P Ga P Ga P Ga P Ga P Ga P Ga P Ga P Ga P Ga P Ga P Na I Na I Na I Na I Na I Na I Na I Na I Na I Na I Na I Na I Na I Na I Na I Na I Na I Na I Na I Na I Na I Na I Na I Na I", "substrate_atoms": 80, "positions_from_the_learned_potential_A": [[1.92, 2.34, 7.63], [7.68, 1.2, 7.03], [7.68, 0.0, 9.08], [1.92, 4.08, 9.16], [1.92, 2.7, 11.09], [7.68, 1.34, 11.05], [0.0, 0.0, 12.99], [1.92, 4.08, 12.99], [1.92, 2.72, 14.91], [0.0, 1.36, 14.91], [0.0, 0.0, 16.83], [1.92, 4.08, 16.83], [1.92, 2.72, 18.76], [0.0, 1.36, 18.76], [7.68, 10.87, 20.65], [1.92, 4.05, 20.68], [1.96, 2.68, 22.61], [7.67, 1.4, 22.56], [7.64, 10.57, 24.1], [2.03, 3.83, 24.63], [1.92, 7.77, 7.63], [7.68, 6.64, 7.03], [7.68, 5.44, 9.08], [1.92, 9.51, 9.16], [1.92, 8.14, 11.09], [7.68, 6.77, 11.05], [0.0, 5.43, 12.99], [1.92, 9.51, 12.99], [1.92, 8.15, 14.91], [0.0, 6.79, 14.91], [0.0, 5.43, 16.83], [1.92, 9.51, 16.83], [1.92, 8.15, 18.76], [0.0, 6.79, 18.76], [0.0, 5.43, 20.69], [1.92, 9.51, 20.68], [1.85, 8.18, 22.64], [0.01, 6.73, 22.67], [0.1, 5.15, 24.45], [1.86, 9.42, 24.69], [5.76, 2.34, 7.63], [3.84, 1.2, 7.03], [3.84, 0.0, 9.08], [5.76, 4.08, 9.16], [5.77, 2.7, 11.09], [3.84, 1.34, 11.05], [3.84, 0.0, 12.99], [5.76, 4.08, 12.99], [5.76, 2.72, 14.91], [3.84, 1.36, 14.91], [3.84, 0.0, 16.83], [5.76, 4.08, 16.83], [5.76, 2.72, 18.76], [3.84, 1.36, 18.76], [3.87, 10.84, 20.64], [5.75, 4.07, 20.69], [5.76, 2.77, 22.67], [3.88, 1.33, 22.57], [3.82, 10.49, 24.12], [5.73, 4.02, 24.67], [5.76, 7.77, 7.63], [3.84, 6.64, 7.03], [3.84, 5.44, 9.08], [5.76, 9.51, 9.16], [5.77, 8.14, 11.09], [3.84, 6.77, 11.05], [3.84, 5.43, 12.99], [5.76, 9.51, 12.99], [5.76, 8.15, 14.91], [3.84, 6.79, 14.91], [3.84, 5.43, 16.83], [5.76, 9.51, 16.83], [5.76, 8.15, 18.76], [3.84, 6.79, 18.76], [3.83, 5.43, 20.65], [5.78, 9.47, 20.69], [5.8, 8.11, 22.65], [3.81, 6.86, 22.54], [3.84, 5.12, 24.03], [5.76, 9.36, 24.67], [4.93, 0.1, 43.1], [2.37, 1.91, 43.37], [1.09, 0.1, 41.13], [3.65, 9.16, 40.99], [4.92, 0.1, 38.75], [2.36, 1.92, 38.75], [1.08, 0.1, 36.47], [3.64, 9.16, 36.47], [4.92, 0.1, 34.18], [2.36, 1.92, 34.18], [1.11, 0.15, 31.92], [3.65, 9.16, 32.01], [4.99, 0.17, 29.77], [2.4, 2.04, 29.51], [1.14, 10.75, 27.61], [3.57, 9.22, 27.87], [7.5, 3.73, 43.1], [4.93, 5.53, 43.37], [3.65, 3.73, 41.13], [6.21, 1.91, 40.99], [7.49, 3.73, 38.75], [4.92, 5.54, 38.75], [3.64, 3.73, 36.47], [6.21, 1.92, 36.47], [7.49, 3.73, 34.18], [4.92, 5.54, 34.18], [3.66, 3.75, 31.86], [6.24, 1.98, 31.89], [7.45, 3.71, 29.35], [4.88, 5.47, 29.38], [3.94, 3.4, 27.07], [6.42, 1.51, 27.27], [2.37, 7.35, 43.1], [7.49, 9.15, 43.37], [6.21, 7.35, 41.13], [1.09, 5.54, 40.99], [2.36, 7.35, 38.75], [7.49, 9.16, 38.75], [6.21, 7.35, 36.47], [1.08, 5.54, 36.47], [2.36, 7.35, 34.18], [7.49, 9.16, 34.18], [6.15, 7.28, 31.92], [1.04, 5.47, 31.84], [2.37, 7.31, 29.8], [7.47, 9.1, 29.82], [6.03, 7.87, 27.32], [0.69, 6.14, 26.94]], "relaxed_positions_A": [[1.92, 2.34, 7.63], [7.68, 1.2, 7.03], [7.68, 0.0, 9.08], [1.92, 4.08, 9.16], [1.92, 2.7, 11.09], [7.68, 1.34, 11.05], [0.0, 0.0, 12.99], [1.92, 4.08, 12.99], [1.92, 2.72, 14.91], [0.0, 1.36, 14.91], [0.0, 0.0, 16.83], [1.92, 4.08, 16.83], [1.92, 2.72, 18.76], [0.0, 1.36, 18.76], [7.68, 10.87, 20.65], [1.92, 4.06, 20.68], [1.97, 2.68, 22.61], [7.67, 1.41, 22.56], [7.64, 10.57, 24.09], [2.03, 3.82, 24.64], [1.92, 7.77, 7.63], [7.68, 6.64, 7.03], [7.68, 5.44, 9.08], [1.92, 9.51, 9.16], [1.92, 8.14, 11.09], [7.68, 6.77, 11.05], [0.0, 5.43, 12.99], [1.92, 9.51, 12.99], [1.92, 8.15, 14.91], [0.0, 6.79, 14.91], [0.0, 5.43, 16.83], [1.92, 9.51, 16.83], [1.92, 8.15, 18.76], [0.0, 6.79, 18.76], [0.0, 5.43, 20.69], [1.91, 9.51, 20.68], [1.86, 8.19, 22.65], [0.02, 6.74, 22.67], [0.1, 5.15, 24.44], [1.86, 9.41, 24.7], [5.76, 2.34, 7.63], [3.84, 1.2, 7.03], [3.84, 0.0, 9.08], [5.76, 4.08, 9.16], [5.77, 2.7, 11.09], [3.84, 1.34, 11.05], [3.84, 0.0, 12.99], [5.76, 4.08, 12.99], [5.76, 2.72, 14.91], [3.84, 1.36, 14.91], [3.84, 0.0, 16.83], [5.76, 4.08, 16.83], [5.76, 2.72, 18.76], [3.84, 1.36, 18.76], [3.87, 10.83, 20.65], [5.76, 4.07, 20.69], [5.75, 2.77, 22.68], [3.89, 1.33, 22.57], [3.83, 10.49, 24.14], [5.74, 4.02, 24.69], [5.76, 7.77, 7.63], [3.84, 6.64, 7.03], [3.84, 5.44, 9.08], [5.76, 9.51, 9.16], [5.77, 8.14, 11.09], [3.84, 6.77, 11.05], [3.84, 5.43, 12.99], [5.76, 9.51, 12.99], [5.76, 8.15, 14.91], [3.84, 6.79, 14.91], [3.84, 5.43, 16.83], [5.76, 9.51, 16.83], [5.76, 8.15, 18.76], [3.84, 6.79, 18.76], [3.83, 5.43, 20.65], [5.78, 9.47, 20.7], [5.8, 8.12, 22.66], [3.81, 6.86, 22.55], [3.84, 5.11, 24.03], [5.77, 9.35, 24.68], [4.93, 0.1, 43.15], [2.37, 1.91, 43.43], [1.09, 0.11, 41.19], [3.65, 9.16, 41.05], [4.92, 0.11, 38.81], [2.36, 1.92, 38.81], [1.08, 0.11, 36.52], [3.64, 9.16, 36.52], [4.92, 0.11, 34.24], [2.36, 1.92, 34.24], [1.11, 0.15, 31.94], [3.64, 9.16, 32.04], [5.0, 0.17, 29.78], [2.4, 2.04, 29.54], [1.14, 10.76, 27.61], [3.58, 9.22, 27.86], [7.49, 3.73, 43.15], [4.93, 5.53, 43.43], [3.65, 3.73, 41.19], [6.21, 1.92, 41.05], [7.48, 3.73, 38.81], [4.92, 5.54, 38.81], [3.64, 3.73, 36.52], [6.2, 1.92, 36.52], [7.48, 3.73, 34.24], [4.92, 5.54, 34.24], [3.66, 3.75, 31.89], [6.24, 1.98, 31.93], [7.46, 3.72, 29.35], [4.87, 5.47, 29.4], [3.92, 3.4, 27.08], [6.4, 1.53, 27.29], [2.37, 7.35, 43.15], [7.49, 9.16, 43.43], [6.21, 7.35, 41.19], [1.08, 5.54, 41.05], [2.36, 7.35, 38.81], [7.48, 9.16, 38.81], [6.2, 7.35, 36.52], [1.08, 5.54, 36.52], [2.36, 7.35, 34.24], [7.48, 9.16, 34.24], [6.15, 7.28, 31.93], [1.04, 5.47, 31.88], [2.35, 7.31, 29.8], [7.47, 9.1, 29.83], [6.03, 7.83, 27.31], [0.7, 6.12, 26.97]], "largest_force_eV_per_A": 0.021}, "run_times": ["structure search with the learned potential PET-MAD and D3 (128 atoms): 240 s on 16 vCPUs (AMD EPYC).", "r²SCAN+rVV10 potentials and edges of a bulk crystal in our DFT code, 2 runs (2 atoms): 3 to 7 s each on 16 vCPUs (AMD EPYC, Intel Xeon).", "HSE06 band edges of a bulk crystal in our DFT code, 2 runs (2 atoms): 5 to 8 s each on 16 vCPUs (AMD EPYC, Intel Xeon).", "r²SCAN+rVV10 relaxation of a slab in our DFT code, 3 runs (48 to 128 atoms): 19 to 189 s each on 16 vCPUs (AMD EPYC, Intel Xeon).", "r²SCAN+rVV10 single point of a slab in our DFT code, 3 runs (48 to 128 atoms): 33 to 108 s each on 16 vCPUs (AMD EPYC, Intel Xeon)."]}